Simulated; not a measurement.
{"formula": "CaLa2Cu3", "space_group": "P4/mmm", "property": "orbital make-up of the electronic states", "method": {"name": "r²SCAN, with Löwdin's projections of the states", "program": "our DFT code", "known_error": "In our tests on 61 crystals, our DFT code and VASP agreed within 0.05 eV on a centre and 1 point on a share nine times in ten, but another choice of orbitals often changes a share by 10 to 60% of itself, and typically moves a centre by 0.1 eV, or by 0.3 for an early metal's d and 0.7 for a metal's p."}, "notes": ["Our DFT code projects the states on free atoms' orbitals, made orthogonal by Löwdin's method, and our own script averages over energy, so counts and shares are approximate.", "A shell's centre is the mean energy of the middle 80% of its filled states, over all its element's atoms, and its marks are the means around their 10% and 90% points. Its count includes its share of the bonds, so a formally empty shell has one too.", "Energies are from the Fermi level, and states are counted down to −12 eV, or −17 for La 5d. A shell may have gaps between its marks, so its centre is a mean and needn't be a level. Weight in a distant band can pull a mark far out, and the centre too.", "Densities of states are of both spins, and are converged to about 5%, except beside narrow peaks and in dips. Those at the Fermi level are averaged over about 0.1 eV, so beside a steep edge they take in its tail.", "The rest of the states lies in shells that aren't named, such as most elements' outer s, or in no orbital, as between the atoms. Most metals' empty p shells aren't projected on, so their neighbours' counts and shares take in part of that weight.", "The empty d shell of Ca is projected on for the shares, and not for the counts.", "The d shells of Ca and La are wide enough to take in part of the neighbours' states, so their weight in the filled states and at the Fermi level can be too high.", "The f shell of La is empty in the free atom, so its count is mixed in from other states, and its weight in the filled states and at the Fermi level depends much on the projection."], "structure": {"cell": {"a": 3.604, "c": 10.907}, "sites": [["Ca", "1a", 0, 0, 0], ["La", "2g", 0, 0, 0.3297], ["Cu", "1d", 0.5, 0.5, 0.5], ["Cu", "2h", 0.5, 0.5, 0.1701]], "relaxed_in": "r²SCAN", "starting_structure": "a guess, made by putting other elements into a known structure and scaling its cell"}, "values": {"filled_shells": {"La 5d": {"electrons_per_atom": 2.5, "centre_eV": -1.9, "lower_mark_eV": -3.8, "upper_mark_eV": -0.2}, "La 4f": {"electrons_per_atom": 0.2, "centre_eV": -1.5, "lower_mark_eV": -3.3, "upper_mark_eV": -0.1}, "Cu 3d": {"electrons_per_atom": 9.7, "centre_eV": -2.98, "lower_mark_eV": -3.3, "upper_mark_eV": -2.6}}, "states_at_the_fermi_level_per_eV_per_atom": 0.76, "mean_states_per_eV_per_atom_in_ranges_from_the_fermi_level": {"−1.5 to 0 eV": 0.54, "−0.3 to 0 eV": 0.77, "0 to 0.3 eV": 0.77, "0 to 1.5 eV": 0.85}, "shares_at_the_fermi_level_percent": {"La 5d": 49, "Ca 3d": 10, "Cu 3d": 8, "La 4f": 6, "the rest": 27}, "states_at_the_fermi_level_per_eV_per_atom_of_its_element": {"Ca 3d": 0.46, "La 5d": 1.13, "La 4f": 0.13, "Cu 3d": 0.12}}, "ground_state": {"method": "r²SCAN", "program": "our DFT code", "energy_above_hull_meV_per_atom": 73, "magnetic_order": "none"}, "notes_on_the_results": {"notes": ["Within 1.5 eV of the Fermi level the density of states, per eV and atom and averaged over about 0.1 eV, is highest (1.09) at the upper end of that range. Within 1.5 eV of the Fermi level it is lowest (0.13) at the lower end of that range."]}, "run_times": {"this_property": ["Our DFT code, r²SCAN single point with density of states, 2 runs (6 atoms, 400 k-points, 1,944-point k-mesh for the density of states): 31 to 53 s each on 4 vCPUs (AMD EPYC).", "Of these, the runs added for the analysis of the shells (methods run: r²SCAN) used 3.5 vCPU-minutes.", "Of these, the runs added for the analysis of the Fermi level (methods run: r²SCAN) used 2.1 vCPU-minutes.", "A calculation may also rest on runs that weren't added for it."]}}